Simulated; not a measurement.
{"formula": "La6Ge2RuS14", "space_group": "P3", "property": "infrared spectrum", "method": {"name": "r²SCAN, from the harmonic vibrations at Γ and the Born charges", "program": "dft", "known_error": "In our tests of r²SCAN on 200 measured infrared and Raman lines of 41 crystals, half of the frequencies were within 1.6% and nine in ten within 7%, soft ones worst, but no intensity was compared with a measurement."}, "notes": ["By symmetry, the optical modes are 22A + 22E, seen in both Raman and infrared spectra.", "Only a few kinds of bond are examined in naming a mode's motion, so it may also stretch others.", "The lines are at their harmonic, transverse frequencies. Stability away from Γ wasn't calculated. Intensities are areas, averaged over directions and for a mole of the formula as it's written. A relative one has the largest as 100. Brackets give the direction of the field that is absorbed. Only the main shares of the kinetic energy are given.", "The remaining notes are on the crystal's structure and ground state.", "The gap in r²SCAN is typically 20 to 30% too narrow, by our tests."], "values": {"infrared_active_lines": 44, "strongest_line_cm-1": 258, "its_intensity_km_per_mol": 1436, "total_intensity_km_per_mol": 9243, "highest_polar_longitudinal_frequency_cm-1": 435, "lines": [{"frequency_cm-1": 52, "symmetry": "A (∥ c)", "relative_intensity": 4, "raman_active": true, "kinetic_energy": "La 82%, S 15%"}, {"frequency_cm-1": 74, "symmetry": "E (⊥ c)", "relative_intensity": 0, "raman_active": true, "kinetic_energy": "La 75%, S 16%"}, {"frequency_cm-1": 76, "symmetry": "E (⊥ c)", "relative_intensity": 1, "raman_active": true, "kinetic_energy": "La 77%, S 16%"}, {"frequency_cm-1": 80, "symmetry": "A (∥ c)", "relative_intensity": 11, "raman_active": true, "kinetic_energy": "La 41%, S 29%, Ru 17%"}, {"frequency_cm-1": 85, "symmetry": "E (⊥ c)", "relative_intensity": 0, "raman_active": true, "kinetic_energy": "La 87%"}, {"frequency_cm-1": 92, "symmetry": "A (∥ c)", "relative_intensity": 11, "raman_active": true, "kinetic_energy": "La 31%, S 31%, Ru 27%"}, {"frequency_cm-1": 96, "symmetry": "A (∥ c)", "relative_intensity": 0, "raman_active": true, "kinetic_energy": "La 88%"}, {"frequency_cm-1": 107, "symmetry": "E (⊥ c)", "relative_intensity": 1, "raman_active": true, "kinetic_energy": "La 39%, S 29%, Ge 24%"}, {"frequency_cm-1": 111, "symmetry": "E (⊥ c)", "relative_intensity": 2, "raman_active": true, "kinetic_energy": "La 56%, Ge 30%"}, {"frequency_cm-1": 120, "symmetry": "E (⊥ c)", "relative_intensity": 30, "raman_active": true, "kinetic_energy": "La 47%, S 24%, Ru 16%"}, {"frequency_cm-1": 121, "symmetry": "A (∥ c)", "relative_intensity": 13, "raman_active": true, "kinetic_energy": "La 62%, S 24%"}, {"frequency_cm-1": 125, "symmetry": "E (⊥ c)", "relative_intensity": 60, "raman_active": true, "kinetic_energy": "La 47%, S 23%, Ru 22%"}, {"frequency_cm-1": 125, "symmetry": "A (∥ c)", "relative_intensity": 22, "raman_active": true, "kinetic_energy": "La 59%, S 23%, Ge 17%"}, {"frequency_cm-1": 127, "symmetry": "E (⊥ c)", "relative_intensity": 16, "raman_active": true, "kinetic_energy": "La 61%, S 21%"}, {"frequency_cm-1": 145, "symmetry": "A (∥ c)", "relative_intensity": 0, "raman_active": true, "kinetic_energy": "La 40%, S 32%, Ge 28%"}, {"frequency_cm-1": 161, "symmetry": "E (⊥ c)", "relative_intensity": 3, "raman_active": true, "kinetic_energy": "S 94%"}, {"frequency_cm-1": 166, "symmetry": "A (∥ c)", "relative_intensity": 0, "raman_active": true, "kinetic_energy": "La 94%"}, {"frequency_cm-1": 170, "symmetry": "E (⊥ c)", "relative_intensity": 0, "raman_active": true, "kinetic_energy": "S 90%", "motion": "turns GeS₄ groups"}, {"frequency_cm-1": 178, "symmetry": "E (⊥ c)", "relative_intensity": 3, "raman_active": true, "kinetic_energy": "S 88%", "motion": "turns GeS₄ groups"}, {"frequency_cm-1": 184, "symmetry": "A (∥ c)", "relative_intensity": 1, "raman_active": true, "kinetic_energy": "S 89%", "motion": "turns GeS₄ groups"}, {"frequency_cm-1": 193, "symmetry": "A (∥ c)", "relative_intensity": 4, "raman_active": true, "kinetic_energy": "S 82%"}, {"frequency_cm-1": 198, "symmetry": "A (∥ c)", "relative_intensity": 19, "raman_active": true, "kinetic_energy": "S 80%"}, {"frequency_cm-1": 203, "symmetry": "E (⊥ c)", "relative_intensity": 34, "raman_active": true, "kinetic_energy": "S 88%", "motion": "bends GeS₄ groups"}, {"frequency_cm-1": 204, "symmetry": "E (⊥ c)", "relative_intensity": 6, "raman_active": true, "kinetic_energy": "S 91%", "motion": "bends GeS₄ groups"}, {"frequency_cm-1": 221, "symmetry": "E (⊥ c)", "relative_intensity": 2, "raman_active": true, "kinetic_energy": "S 84%"}, {"frequency_cm-1": 223, "symmetry": "A (∥ c)", "relative_intensity": 5, "raman_active": true, "kinetic_energy": "S 86%"}, {"frequency_cm-1": 224, "symmetry": "E (⊥ c)", "relative_intensity": 9, "raman_active": true, "kinetic_energy": "S 92%"}, {"frequency_cm-1": 233, "symmetry": "A (∥ c)", "relative_intensity": 5, "raman_active": true, "kinetic_energy": "S 73%, Ru 22%", "motion": "stretches Ru–S"}, {"frequency_cm-1": 233, "symmetry": "E (⊥ c)", "relative_intensity": 7, "raman_active": true, "kinetic_energy": "S 83%", "motion": "stretches Ru–S"}, {"frequency_cm-1": 243, "symmetry": "A (∥ c)", "relative_intensity": 41, "raman_active": true, "kinetic_energy": "S 81%", "motion": "bends GeS₄ groups"}, {"frequency_cm-1": 253, "symmetry": "A (∥ c)", "relative_intensity": 9, "raman_active": true, "kinetic_energy": "S 84%"}, {"frequency_cm-1": 258, "symmetry": "E (⊥ c)", "relative_intensity": 100, "raman_active": true, "kinetic_energy": "S 90%", "motion": "bends GeS₄ groups"}, {"frequency_cm-1": 263, "symmetry": "A (∥ c)", "relative_intensity": 0, "raman_active": true, "kinetic_energy": "S 93%"}, {"frequency_cm-1": 263, "symmetry": "E (⊥ c)", "relative_intensity": 54, "raman_active": true, "kinetic_energy": "S 93%", "motion": "bends GeS₄ groups"}, {"frequency_cm-1": 270, "symmetry": "A (∥ c)", "relative_intensity": 1, "raman_active": true, "kinetic_energy": "S 98%", "motion": "stretches Ru–S"}, {"frequency_cm-1": 292, "symmetry": "A (∥ c)", "relative_intensity": 0, "raman_active": true, "kinetic_energy": "S 96%"}, {"frequency_cm-1": 306, "symmetry": "E (⊥ c)", "relative_intensity": 9, "raman_active": true, "kinetic_energy": "S 94%"}, {"frequency_cm-1": 310, "symmetry": "E (⊥ c)", "relative_intensity": 38, "raman_active": true, "kinetic_energy": "S 94%"}, {"frequency_cm-1": 364, "symmetry": "A (∥ c)", "relative_intensity": 0, "raman_active": true, "kinetic_energy": "S 98%", "motion": "stretches Ge–S symmetrically"}, {"frequency_cm-1": 368, "symmetry": "A (∥ c)", "relative_intensity": 0, "raman_active": true, "kinetic_energy": "S 99%", "motion": "stretches Ge–S symmetrically"}, {"frequency_cm-1": 372, "symmetry": "E (⊥ c)", "relative_intensity": 77, "raman_active": true, "kinetic_energy": "S 69%, Ge 31%", "motion": "stretches Ge–S antisymmetrically"}, {"frequency_cm-1": 387, "symmetry": "E (⊥ c)", "relative_intensity": 1, "raman_active": true, "kinetic_energy": "S 68%, Ge 31%", "motion": "stretches Ge–S antisymmetrically"}, {"frequency_cm-1": 423, "symmetry": "A (∥ c)", "relative_intensity": 39, "raman_active": true, "kinetic_energy": "S 72%, Ge 28%", "motion": "stretches Ge–S antisymmetrically"}, {"frequency_cm-1": 425, "symmetry": "A (∥ c)", "relative_intensity": 2, "raman_active": true, "kinetic_energy": "S 71%, Ge 29%", "motion": "stretches Ge–S antisymmetrically"}]}, "structure": {"cell": {"a": 10.315, "c": 5.864}, "sites": [["La", "3d", 0.0202, 0.4605, 0], ["La", "3d", 0.3117, 0.2078, 0.4952], ["Ge", "1a", 0, 0, 0.9176], ["Ge", "1b", "1/3", "2/3", 0.4128], ["Ru", "1c", "2/3", "1/3", 0.265], ["S", "1a", 0, 0, 0.289], ["S", "1b", "1/3", "2/3", 0.7844], ["S", "3d", 0.0799, 0.2266, 0.7713], ["S", "3d", 0.1902, 0.7502, 0.2666], ["S", "3d", 0.432, 0.2476, 0.0355], ["S", "3d", 0.513, 0.098, 0.4875]], "relaxed_in": "r²SCAN", "starting_structure": "a guess, made by putting other elements into another crystal's structure, and relaxing or resizing it with learned potentials"}, "ground_state": {"method": "r²SCAN", "program": "dft", "energy_above_hull_meV_per_atom": 0, "magnetic_order": "none"}, "notes_on_the_results": {"notes": ["The Born charges, as means over directions and each element's atoms, are 4.19 for La, 2.94 for Ge, −0.99 for Ru and −2.14 for S. A line's dipole needn't follow from the mean Born charges, since their principal values run from 3.10 to 5.63 for La and from −2.90 to −1.40 for S."]}, "run_times": {"this_property": ["r²SCAN DFPT Γ-point phonons, permittivity and Born charges with their ground state (23 atoms, 36 k-points, further k-points of its own for the field's response): 3.6 min on 16 vCPUs (Intel Xeon)."]}}